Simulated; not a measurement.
{"formula": "AlSe", "space_group": "P6_3mc", "property": "Bader charges", "method": {"name": "r²SCAN+rVV10, with Bader's analysis of the density", "program": "our DFT code", "known_error": "In our tests on over 100 crystals, our DFT code's and VASP's mean charges of an element differed by 0.01 e in the median, and by about 0.3 e at most, in perchlorates, where our DFT code's match a calculation with all the electrons."}, "notes": ["A Bader charge is not an oxidation state: in a salt it's usually smaller, and in an alloy it also counts how the atoms share the space.", "Our own script averages the atoms' charges, and gives any maximum of the density on a bond between two like atoms of a non-metal or metalloid to those atoms.", "The remaining notes are on the crystal's structure and ground state.", "The gap in r²SCAN+rVV10 is typically 20 to 30% too narrow, by our tests."], "caution": "Some of these results are doubtful; see the notes after them.", "values": {"mean_charges_e": {"Al": null, "Se": -1.49}, "mean_basin_volumes_Å3": {"Al": 9.5, "Se": 37.2}, "electrons_outside_the_atoms_per_formula_unit": null}, "structure": {"cell": {"a": 3.746, "c": 32.928}, "sites": [["Al", "2a", 0, 0, 0], ["Al", "2a", 0, 0, 0.0783], ["Al", "2b", "1/3", "2/3", 0.2503], ["Al", "2b", "1/3", "2/3", 0.3286], ["Se", "2a", 0, 0, 0.2155], ["Se", "2a", 0, 0, 0.3634], ["Se", "2b", "1/3", "2/3", 0.1131], ["Se", "2b", "1/3", "2/3", 0.9652]], "relaxed_in": "r²SCAN+rVV10", "starting_structure": "a guess, made by putting other elements into another crystal's structure, and relaxing or resizing it with learned potentials"}, "ground_state": {"method": "r²SCAN+rVV10", "program": "our DFT code", "energy_above_hull_meV_per_atom": 11, "magnetic_order": "none"}, "notes_on_the_results": {"notes": ["The density has maxima away from the nuclei, whose 0.37 electrons per formula unit belong to no atom.", "Some are so faint that a small change of the density could remove them. Al has +1.86 e with them and about +1.49 without, so its charge is not settled.", "The basins leave out 7% of the cell, where the density is under 0.001 electrons per bohr³ or belongs to no atom.", "The remaining notes are on the crystal's structure and ground state.", "The crystal's relaxation moved far from the starting structure."]}, "run_times": {"this_property": ["Our DFT code, r²SCAN+rVV10 single point with Bader charges (16 atoms, 200 k-points): 17 s on 16 vCPUs (AMD EPYC)."]}}